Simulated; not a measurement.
{"material": "P6₃/mmc Ru(0001) on Fddd RuGa₂(001)", "family": "metals on semiconductors and insulators", "design": {"substrate": "RuGa2", "film": "Ru", "fit": 1}, "method": "One abrupt interface between two stoichiometric slabs in vacuum, at 0 K, with the film strained to the substrate. Indices are on the axes of each space group's standard setting. Each crystal was relaxed beforehand in r²SCAN+rVV10 in VASP. The learned potential PET-MAD ranked its faces and endings, and with D3 chose the arrangement, and but for magnetic metals and some other magnets set the film's thinning and inner displacements and each slab's far face, which DFT holds as they are. r²SCAN+rVV10 in our DFT code (PAW, 480 eV, dipole correction) relaxed up to 6 Å on each side of the interface, and the same atoms of each slab alone, for up to three pairs of endings. The values are those of the pair with the highest work of separation less the cost of its two cuts, which is the potential's less what the bare slabs gain in DFT. Band edges are those of the unstrained bulk crystals in HSE06, plus any spin–orbit shift from r²SCAN in VASP, lined up by the atoms' potentials in each slab's middle, and followed to the interface along any field there.", "check_against_measurements": {"summary": "The barriers were compared with published measurements on 249 pairs, whatever face was measured and with a pair's two barriers related by its measured gap, and were 0.45 eV off for electrons and 0.53 for holes (root mean square), with the largest misses on wide gaps. Their differences between two substrates under one metal beat predicting none, though for electrons only narrowly without the gaps of over 5 eV, but those between two metals on one substrate didn't: they were 0.44 eV off against 0.38, though 70% of those measured at 0.2 eV or more had the right sign. The works were compared with those of 62 pairs, mostly from liquid drops on ceramics or glass and then raised by 28% (the median by which the solid metals' calculated surface energies exceed their liquids' measured surface tensions), and were 0.76 J/m² too high on average, most of all on nitrides, SiC and diamond, and their differences were worse than predicting none (1.04 against 0.54 J/m²). The dipole is unchecked. Where two metals' barriers were calculated to differ by 0.65 eV or more, the measured difference was typically a third of that, so a ranking of metals is the calculation's, and may not hold in real contacts. The 25 electron barriers that were calculated at 0.6 eV or less, with 1.5 eV or more for holes, were 0.5 eV too low on average. About a fifth of the library was added after this comparison: most of its magnets, ordered alloys and semimetals, every crystal of over 24 atoms, and those with Pr, Nd or a noble gas. Eleven electron barriers with those metals, seven of them Cr's, were then 0.77 eV off, or 0.43 without Cr on BN, which was 2.2 eV too low. Three more were stopped unfinished.", "properties": {"electron barrier": {"bar": "missed, with an error in a change of substrate of 0.63 eV, against a bar of 0.40 and 1.31 for predicting no change", "least_change_taken_as_resolved": "0.65 eV"}, "hole barrier": {"bar": "missed, with an error in a change of substrate of 0.80 eV, against a bar of 0.40 and 1.71 for predicting no change", "least_change_taken_as_resolved": "0.8 eV"}}, "failed": {"a barrier's change between two metals on one substrate": "an error of 0.44 eV, against a bar of 0.40 and 0.38 for predicting no change", "work of separation": "an error in a change of 1.04 J/m², against a bar of 0.45 and 0.54 for predicting no change"}}, "known_limit": "Against measurements of liquid metals on crystals with a gap, this method's works of separation did worse than predicting no change. They are those of ideal, clean faces, and can be many times the measured ones, above all on diamond, SiC and nitrides.", "warnings": ["Nothing tests how far the two crystals would react in time, or whether this interface could be grown. Other faces, endings or oxygen contents can give very different values."], "caution": "Some of these results are doubtful; see the notes after them.", "substrate": {"formula": "RuGa2", "space_group": "Fddd", "lattice_lengths_A": [4.714, 8.158, 8.668], "face": "(001)", "cells_in_the_ending": 1, "outer_planes_before_relaxing": "RuGa₂, RuGa₂ at 2.2 Å", "on_the_relaxed_bare_face": "each element's outermost atom lies at a depth of 0.0 Å for Ga and 0.2 Å for Ru", "hse06_gap_eV": 0.59, "r2scan_rvv10_gap_without_spin_orbit_coupling_eV": 0.28, "spin_orbit_coupling_included": true, "bare_ionisation_energy_eV": 4.26, "bare_electron_affinity_eV": 3.67}, "film": {"formula": "Ru", "space_group": "P6_3/mmc", "lattice_lengths_A": [2.699, 2.699, 4.267], "face": "(0001)", "cells_in_the_ending": 1, "outer_planes_before_relaxing": "Ru, Ru at 2.1 Å", "note": "The lattice lengths are the unstrained crystal's, and the bare levels the strained film's.", "bare_work_function_eV": 5.12}, "fit": "3 cells of Ru(0001) on 1 of RuGa₂(001), with [01-10] along [110], in 19.2 Å² and 51 atoms; the film is strained by +0.8% and +0.7% in the plane and −0.2% along its normal", "values": {"electron_barrier_eV": 0.9, "hole_barrier_eV": -0.31, "work_of_separation_J_per_m2": 4.82, "shortest_distance_across_A": 2.64, "interface_dipole_eV": 0.54}, "standard_errors": {"electron_barrier_eV": 0.31, "hole_barrier_eV": 0.31, "interface_dipole_eV": 0.31}, "definitions": {"electron_barrier_eV": "The substrate's conduction edge less the Fermi level.", "hole_barrier_eV": "The Fermi level less the substrate's valence edge.", "work_of_separation_J_per_m2": "The energy to part the interface into two relaxed slabs, with the film still strained.", "shortest_distance_across_A": "The shortest distance between an atom of the substrate and one of the film.", "interface_dipole_eV": "How far joining raises the film's levels against the substrate's, from where a common vacuum level puts them.", "standard_errors": "Rough allowances for tied endings, a field in a slab, charge in r²SCAN's bands or a semimetal's gap on the k-mesh. They aren't statistical, and leave out the method's own error."}, "search": ["the learned potential PET-MAD, with D3's dispersion, relaxed 32 placings, and has a work of separation of 4.80 J/m² for this one", "RuGa₂ ends, before relaxing and in one cell of its face, in RuGa₂, RuGa₂ at 2.2 Å", "Ru ends, before relaxing and in one cell of its face, in Ru, Ru at 2.1 Å"], "other_endings": [], "bonding": "shortest distance across 2.64 Å (Ru–Ga, the film's atom first); contacts within 1.17 times their covalent radii and 0.7 Å of both atoms' shortest: Ru–Ga 31.2 per nm² at 2.64–2.71 Å, Ru–Ru 15.6 per nm² at 2.72–2.78 Å", "structure": {"cell_A": [[4.711, 0.0, 0.0], [2.352, 4.082, 0.0], [0.0, 0.0, 48.0]], "symbols": "Ru Ga Ga Ru Ga Ga Ru Ga Ga Ru Ga Ga Ru Ga Ga Ru Ga Ga Ru Ga Ga Ru Ga Ga Ru Ga Ga Ru Ga Ga Ru Ga Ga Ru Ru Ru Ru Ru Ru Ru Ru Ru Ru Ru Ru Ru Ru Ru Ru Ru Ru", "substrate_atoms": 33, "positions_from_the_learned_potential_A": [[5.88, 2.04, 6.98], [3.57, 0.66, 6.76], [3.49, 3.42, 6.75], [7.06, 4.08, 9.11], [2.35, 1.34, 9.03], [4.7, 2.75, 9.03], [2.35, 0.0, 11.25], [2.38, 2.72, 11.21], [4.69, 1.36, 11.21], [3.53, 2.04, 13.38], [5.87, 3.39, 13.38], [1.19, 0.69, 13.38], [5.89, 2.04, 15.55], [3.55, 0.69, 15.55], [3.51, 3.39, 15.55], [0.0, 0.0, 17.72], [2.34, 1.35, 17.72], [4.73, 2.73, 17.72], [2.36, 0.0, 19.88], [2.37, 2.73, 19.88], [4.69, 1.35, 19.88], [3.53, 2.04, 22.05], [5.87, 3.39, 22.05], [1.19, 0.69, 22.05], [1.18, 2.04, 24.19], [3.55, 0.7, 24.21], [3.51, 3.39, 24.21], [0.01, 0.0, 26.35], [2.33, 1.38, 26.38], [4.73, 2.72, 26.37], [2.43, 0.01, 28.45], [2.4, 2.77, 28.62], [4.76, 1.33, 28.61], [2.37, 0.01, 41.25], [1.58, 1.37, 39.2], [2.37, 0.01, 37.06], [1.58, 1.37, 34.95], [2.36, 0.01, 32.82], [1.59, 1.35, 30.73], [2.36, 2.73, 41.25], [3.94, 0.01, 39.2], [2.36, 2.73, 37.06], [3.94, 0.01, 34.95], [2.37, 2.73, 32.81], [3.9, 0.01, 30.76], [4.72, 1.37, 41.25], [3.93, 2.73, 39.2], [4.72, 1.37, 37.06], [3.93, 2.73, 34.95], [4.72, 1.37, 32.82], [3.95, 2.75, 30.73]], "relaxed_positions_A": [[5.88, 2.04, 6.98], [3.57, 0.66, 6.76], [3.49, 3.42, 6.75], [7.06, 4.08, 9.11], [2.35, 1.34, 9.03], [4.7, 2.75, 9.03], [2.35, 0.0, 11.25], [2.38, 2.72, 11.21], [4.69, 1.36, 11.21], [3.53, 2.04, 13.38], [5.87, 3.39, 13.38], [1.19, 0.69, 13.38], [5.89, 2.04, 15.55], [3.55, 0.69, 15.55], [3.51, 3.39, 15.55], [0.0, 0.0, 17.72], [2.34, 1.35, 17.72], [4.73, 2.73, 17.72], [2.36, 0.0, 19.88], [2.37, 2.73, 19.88], [4.69, 1.35, 19.88], [3.53, 2.04, 22.05], [5.87, 3.39, 22.05], [1.19, 0.69, 22.05], [1.19, 2.04, 24.21], [3.56, 0.69, 24.22], [3.53, 3.39, 24.22], [0.02, 0.01, 26.39], [2.35, 1.38, 26.39], [4.74, 2.72, 26.39], [2.42, 0.02, 28.48], [2.39, 2.77, 28.63], [4.74, 1.33, 28.63], [2.35, -0.01, 41.28], [1.57, 1.35, 39.23], [2.35, -0.01, 37.09], [1.56, 1.35, 34.95], [2.34, -0.0, 32.85], [1.57, 1.33, 30.77], [2.35, 2.71, 41.28], [3.92, -0.01, 39.23], [2.35, 2.71, 37.09], [3.92, -0.01, 34.95], [2.35, 2.71, 32.84], [3.87, 0.0, 30.79], [4.71, 1.35, 41.28], [3.92, 2.71, 39.23], [4.71, 1.35, 37.09], [3.92, 2.71, 34.95], [4.7, 1.36, 32.84], [3.93, 2.76, 30.77]], "largest_force_eV_per_A": 0.037}, "notes_on_the_results": {"warnings": ["Alone, the slab of RuGa₂ has states deep in its gap, as a face that isn't fully reconstructed does. Its bare levels, the dipole and the work may therefore be far from a real surface's, and so may the line-up where the crystals hardly bond.", "The Fermi level has reached r²SCAN's own valence band, whose carriers hold it back, so the barriers are less sure. The edges are read just behind the relaxed atoms.", "A negative barrier's size isn't reliable, since the edges were corrected after the charge had settled, and the k-mesh misses the band's extremum. It means that there is little or no barrier, and that the other is about the gap."]}, "run_times": ["structure search with the learned potential PET-MAD and D3 (51 atoms): 72 s on 16 vCPUs (AMD EPYC).", "r²SCAN+rVV10 potentials and edges of a bulk crystal in our DFT code (6 atoms): 5 s on 16 vCPUs (AMD EPYC).", "HSE06 band edges of a bulk crystal in our DFT code (6 atoms): 21 s on 16 vCPUs (AMD EPYC).", "r²SCAN+rVV10 relaxation of a slab in our DFT code, 3 runs (18 to 51 atoms): 37 to 114 s each on 16 vCPUs (AMD EPYC).", "r²SCAN+rVV10 single point of a slab in our DFT code, 3 runs (18 to 51 atoms): 19 to 114 s each on 16 vCPUs (AMD EPYC)."]}